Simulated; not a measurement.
{"title": "Diffusion of Sn through ε-TaN, as an interstitial", "series": ["Guests in ε-TaN, between the sites", "Sn in conducting nitrides, between the sites"], "method": "Plane-wave PAW DFT in our DFT code, in a neutral periodic cell of the ideal crystal, of fixed size, at 0 K, with no zero-point energy or spin–orbit coupling. The learned potentials PET-MAD-S 1.6 and PET-OMat-S 1.0 proposed starting structures, and give none of the values. r²SCAN relaxed them with quicker settings: a 2×2×2 k-mesh, a smearing of 0.2 eV, coarser grids, larger cores for a host's late metals, and plane waves that fade out around 390 eV. r²SCAN's energies are single points at those structures, on a 5×4×4 mesh (interpolated from a coarser one) with that cutoff at 510 eV and a search for lower electronic and magnetic states, and are extrapolated from a smearing of 0.1 eV to none. PBEsol, RPBE and optB86b-vdW gave single points on the coarse mesh, with spin only where r²SCAN has moments and with those structures stretched to each one's own lattice, and take r²SCAN's correction for the mesh. Tantalum has 13 valence electrons.", "search": "As the barrier was high, each potential led a search of its own. In the one that is kept, the potential found 16 forms and tried 99 paths between them. Over both, r²SCAN made 82 relaxations, screened the saddles that could matter by single points, and made 74 climbing-image elastic bands, from bent starts. No saddle's vibrations were calculated. The search lets the guest push out a host atom that stays near, but adds no other defect to the ideal crystal. This is diffusion through the perfect lattice, while in a real film grain boundaries are often much faster.", "definitions": "The migration barrier is the highest saddle of the lowest path found on which the guest can travel without end, over the defect's lowest form. The highest saddle over the guest's own element is the solution energy plus the barrier. The guest comes from white (β) Sn. A relaxation volume is by how much the defect would swell the crystal at a fixed shape (which the bulk modulus also assumes), and directions are on the conventional cell's three axes.", "known_errors": "Interstitials' barriers in compounds haven't been checked against measurements. In tests, a final mesh 1.6 times as dense moved 9 barriers by 0.01 eV on average (0.4% of their size, and 0.03 eV at most), and 21 vacancies' formation energies by 0.03 eV on average (1.4% of their size, and 0.13 eV at most). Cells of twice the size moved 14 barriers by 0.09 eV on average (3.0% of their size, and 0.39 eV at most), and 12 vacancies' formation energies by 0.07 eV on average (2.3% of their size, and 0.29 eV at most). VASP in our DFT code's place moved 7 barriers by 0.01 eV on average (0.3% of their size, and 0.02 eV at most), and 4 vacancies' formation energies by 0.01 eV on average (0.3% of their size, and 0.02 eV at most). The search can miss a lower path or form. Of 53 routes that a test searched again, twice as hard and with other potentials, 4 ended with a saddle or a resting form over 0.1 eV lower, and 2 with one that much higher, by up to 23% of the barrier. ", "host": {"name": "ε-TaN", "structure": "the hexagonal ε phase", "space_group": "P-62m (189)", "r²SCAN lattice constants, Å": [5.201, 5.201, 2.909], "r²SCAN bulk modulus, GPa": 324, "supercell": "270 sites, at least 14.55 Å from their images", "formation energy, eV per atom": {"r²SCAN": -1.35, "PBEsol": -1.34, "RPBE": -0.98, "optB86b-vdW": -1.34}, "r²SCAN mean Bader charges, e": {"Ta": 1.72, "N": -1.72}, "r²SCAN chemical potentials, in eV from the pure elements'": {"Ta-rich": {"Ta": 0.0, "N": -2.7}, "N-rich": {"Ta": -2.7, "N": 0.0}}}, "values": {"migration barrier, eV": {"r²SCAN": 3.51, "PBEsol": 3.21, "RPBE": 3.28, "optB86b-vdW": 3.17}, "solution energy, eV": {"r²SCAN": 11.65, "PBEsol": 11.24, "RPBE": 10.96, "optB86b-vdW": 11.09}, "highest saddle over the guest's own element, eV": {"r²SCAN": 15.15, "PBEsol": 14.45, "RPBE": 14.24, "optB86b-vdW": 14.26}, "directions": "That barrier is for travel along [0 0 1] or any equivalent.", "migration barrier in all three dimensions (an upper bound), eV": {"r²SCAN": 4.15, "PBEsol": 3.98, "RPBE": 3.87, "optB86b-vdW": 3.94}, "agreement": "r²SCAN, PBEsol, RPBE and optB86b-vdW put the migration barrier from 3.17 to 3.51 eV, a spread of 10% of r²SCAN's value."}, "rates": {"about": "Each is log₁₀ of a rate in s⁻¹, as ν exp(−E/kT) with that functional's energy. ν is 9.7 THz, the frequency in a sine-shaped well of the limiting hop's r²SCAN height, length and mass. That leaves out the entropy and the number of equivalent hops, which can add two or more decades, and an error of 0.1 eV is 0.75 decades at 400 °C.", "one interstitial's passages over the highest saddle": {"100 °C": {"r²SCAN": -34.4, "PBEsol": -30.3, "RPBE": -31.3, "optB86b-vdW": -29.8}, "400 °C": {"r²SCAN": -13.3, "PBEsol": -11.0, "RPBE": -11.5, "optB86b-vdW": -10.7}, "800 °C": {"r²SCAN": -3.5, "PBEsol": -2.1, "RPBE": -2.4, "optB86b-vdW": -1.9}}}, "the lowest form, in r²SCAN": {"form": "The guest is on a site of N, 0.68 Å from its centre. Empty or shared site: Ta (1.4 Å from the guest). An atom of Ta (2.4 Å from the guest) lies off the sites, 2.03 Å from an atom of N. An atom of N (2.9 Å from the guest) lies off the sites, 2.01 Å from an atom of Ta.", "guest's nearest atoms' distances, Å": {"Ta": [2.42, 2.53, 2.53, 2.7, 2.7, 2.96], "N": [2.82, 2.85, 2.86, 2.86]}, "guest's Bader charge, e": -0.63, "guest's Bader volume, Å³": 19.4, "guest's moment, μB": 0.0, "relaxation volume, Å³": 27.3, "atoms around the guest (x y z from it, Å)": "Ta 1.16 -2.00 -0.71; Ta -2.16 0.28 1.30; Ta 0.83 2.01 1.30; Ta -2.06 0.21 -1.73; Ta 0.84 1.89 -1.73; N -0.36 0.63 2.72; N 2.37 1.57 -0.24; N -2.55 -1.27 -0.24; N -1.18 2.04 -1.63; Ta 0.66 -1.16 2.64; N 2.97 -1.21 -0.26; N -0.44 -3.18 -0.26; N -0.27 0.47 -3.26; N -3.05 1.50 -0.18; N 0.23 3.39 -0.18"}, "the highest saddle, in r²SCAN": {"on a hop in which": "an atom of N moves 1.97 Å and the guest moves 1.0 Å", "guest's nearest atoms' distances, Å": {"N": [2.2, 2.69, 2.73, 2.74], "Ta": [2.42, 2.61, 2.66, 2.66]}, "guest's Bader charge, e": 0.04, "guest's Bader volume, Å³": 17.5, "guest's moment, μB": 0.0, "relaxation volume, Å³": 24.4, "atoms around the guest (x y z from it, Å)": "N -1.10 1.91 0.03; Ta 0.79 -1.36 1.84; Ta 0.42 -0.73 -2.47; Ta -2.42 0.69 -0.86; Ta 0.62 2.44 -0.86; N -0.61 1.07 -2.40; N -0.58 -2.58 0.68; N 2.53 -0.79 0.68; N -2.78 -0.78 0.65; N 2.07 2.02 0.65; Ta -2.20 0.77 2.06; Ta 0.44 2.29 2.06; Ta -2.21 -2.27 -0.83; Ta 3.07 0.78 -0.83; N -0.59 -2.50 -2.29; N 2.46 -0.74 -2.29"}, "path": {"about": "Energies here are r²SCAN's with the quicker settings, over form A, which is the lowest with the final ones. These hops can be repeated without end, and each round advances the guest by 2.91 Å along [0 0 1] on average.", "forms": {"A": {"energy, eV": 0.0, "form": "The guest is on a site of N, 0.68 Å from its centre. Empty or shared site: Ta (1.4 Å from the guest). An atom of Ta (2.4 Å from the guest) lies off the sites, 2.03 Å from an atom of N. An atom of N (2.9 Å from the guest) lies off the sites, 2.01 Å from an atom of Ta."}, "B": {"energy, eV": 1.43, "form": "The guest lies off the sites, 0.86 Å from the nearest. Empty or shared site: Ta (0.9 Å from the guest). An atom of Ta (2.4 Å from the guest) lies off the sites, 2.2 Å from an atom of N."}, "C": {"energy, eV": 0.11, "form": "The guest lies off the sites, 0.7 Å from the nearest. Empty or shared site: Ta (1.4 Å from the guest). An atom of Ta (2.4 Å from the guest) lies off the sites, 2.03 Å from an atom of N. An atom of N (2.7 Å from the guest) lies off the sites, 2.01 Å from an atom of Ta."}}, "hops": [{"from": "A", "to": "B", "in which": "an atom of N moves 1.93 Å and the guest moves 1.02 Å", "top, eV": 3.37}, {"from": "B", "to": "B", "in which": "the guest moves 1.74 Å, an atom of Ta moves 1.37 Å and an atom of Ta moves 1.37 Å", "top, eV": 3.33}, {"from": "B", "to": "C", "in which": "an atom of N moves 1.97 Å and the guest moves 1.0 Å", "top, eV": 3.48}, {"from": "C", "to": "A", "in which": "an atom of Ta moves 0.92 Å", "top, eV": 0.39}]}, "run_times": ["r²SCAN relaxation of the perfect supercell, in our DFT code (270 atoms): 568 s on 16 vCPUs (AMD EPYC).", "r²SCAN single points at the full cutoff, on the fine mesh with a search for lower electronic states, and on the coarse mesh, in our DFT code (270 atoms): 63 s on one H200.", "single points in PBEsol, RPBE, optB86b-vdW, in our DFT code (270 atoms): 1,193 s on 8 vCPUs (AMD EPYC).", "relaxations of a reference crystal or molecule in each functional, in our DFT code, 8 runs (1 to 6 atoms): 5 to 84 s each on 8 vCPUs (AMD EPYC, Intel Xeon).", "a search for forms and paths with the learned potential PET-OMat-S 1.0, which only proposes structures, 2 runs (271 atoms): 5,041 to 7,121 s each on 8 vCPUs (AMD EPYC).", "a stretch of the search for the lowest path, which is many r²SCAN relaxations and elastic bands, in our DFT code, 10 runs (271 atoms): 2,893 to 9,377 s each on 16 vCPUs (AMD EPYC, Intel Xeon).", "a stretch of the search for the lowest path, which is many r²SCAN relaxations and elastic bands, in our DFT code, 4 runs (271 atoms): 636 to 3,007 s each on one H100.", "a search for forms and paths with the learned potential PET-MAD-S 1.6, which only proposes structures (271 atoms): 7,597 s on 16 vCPUs (Intel Xeon).", "r²SCAN single points at the full cutoff, on the fine mesh with a search for lower electronic states, and on the coarse mesh, in our DFT code, 5 runs (271 atoms): 74 to 147 s each on one H100.", "single points in PBEsol, RPBE, optB86b-vdW, in our DFT code (271 atoms): 153 s on one H100."]}